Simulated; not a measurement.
{"series": "Adsorption of the compounds MH4 on Si₀.₅Ge₀.₅(100)-(2×1), with one H on each dimer atom, beyond DFT", "what_changes": "the central atom M", "about": "These values are gathered from the members' own records, and the series may have further members that aren't given here. A pair of members is compared in the methods that have both. The methods disagree on it if two put it in opposite orders, each by more than any stated margin, and it's otherwise too close to tell if one is within that margin. Signs are counted likewise. A percentage is null where the mean size is within the margin. Agreement between methods doesn't show that they're right.", "quantities": [{"quantity": "adsorption energy, in eV", "methods_and_checks": ["Plane-wave PAW DFT, with one adsorbate in a periodic slab's cell. A learned potential proposed the poses, r²SCAN+rVV10 relaxed the best, and the other functionals took its lowest structure, which they relaxed again on metals and left as it was elsewhere, so another form may be lower in them. Each value is for the lowest structure found in which the adsorbate stays whole, counted from the clean slab and the free adsorbate, and is negative for binding. A member that reacted in every start, or in effect in its lowest structure, is missing. Reactions weren't searched for and no barrier was calculated, so a member with no remark on a lower product may be only metastable too. Members can also differ in their cell, as each one's coverage shows, and unlike surfaces in their slab's thickness and in how fully they're ended. The methods beyond DFT are single points on r²SCAN+rVV10's structures. The RPA takes the whole slab and PBEsol's orbitals, and rSE adds renormalised single excitations. A CCSD(T)-corrected value is RPA+rSE's on the slab, or failing that r²SCAN+rVV10's, plus CCSD(T)'s difference from it on a capped cluster."], "members": [{"member": "CH4", "note": "0.8 per nm²; no bond to the surface; in r²SCAN+rVV10 its class is unchecked against measurements; in RPA+rSE its class is unchecked against measurements", "RPA+rSE": -0.14, "RPA": -0.11, "r²SCAN+rVV10": -0.13, "rev-vdW-DF2": -0.13, "RPBE-D3": -0.14, "HSE06-D3": -0.18, "ωB97M-V": -0.17}, {"member": "SiH4", "note": "0.8 per nm²; no bond to the surface; in r²SCAN+rVV10 its class is unchecked against measurements; in RPA+rSE its class is unchecked against measurements", "RPA+rSE": -0.22, "RPA": -0.17, "r²SCAN+rVV10": -0.2, "rev-vdW-DF2": -0.2, "RPBE-D3": -0.2, "HSE06-D3": -0.31, "ωB97M-V": -0.28}], "agreement": {"margin": 0.05, "all methods": {"on_each_member's_sign": {"agree": 2, "disagree": 0}, "on_each_pair's_order": {"agree": 1, "disagree": 0}}, "RPA against RPA+rSE": {"on_each_member's_sign": {"agree": 2, "disagree": 0}, "on_each_pair's_order": {"agree": 1, "disagree": 0}, "mean_difference": 0.04, "mean_absolute_difference_as_percent_of_the_mean_size": 22.2, "mean_absolute_difference_in_changes_between_members_as_percent_of_their_mean_size": 25.0}, "r²SCAN+rVV10 against RPA+rSE": {"on_each_member's_sign": {"agree": 2, "disagree": 0}, "on_each_pair's_order": {"agree": 1, "disagree": 0}, "mean_difference": 0.015, "mean_absolute_difference_as_percent_of_the_mean_size": 8.3, "mean_absolute_difference_in_changes_between_members_as_percent_of_their_mean_size": 12.5}, "rev-vdW-DF2 against RPA+rSE": {"on_each_member's_sign": {"agree": 2, "disagree": 0}, "on_each_pair's_order": {"agree": 1, "disagree": 0}, "mean_difference": 0.015, "mean_absolute_difference_as_percent_of_the_mean_size": 8.3, "mean_absolute_difference_in_changes_between_members_as_percent_of_their_mean_size": 12.5}, "RPBE-D3 against RPA+rSE": {"on_each_member's_sign": {"agree": 2, "disagree": 0}, "on_each_pair's_order": {"agree": 1, "disagree": 0}, "mean_difference": 0.01, "mean_absolute_difference_as_percent_of_the_mean_size": 5.6, "mean_absolute_difference_in_changes_between_members_as_percent_of_their_mean_size": 25.0}, "HSE06-D3 against RPA+rSE": {"on_each_member's_sign": {"agree": 2, "disagree": 0}, "on_each_pair's_order": {"agree": 1, "disagree": 0}, "mean_difference": -0.065, "mean_absolute_difference_as_percent_of_the_mean_size": 36.1, "mean_absolute_difference_in_changes_between_members_as_percent_of_their_mean_size": 62.5}, "ωB97M-V against RPA+rSE": {"on_each_member's_sign": {"agree": 2, "disagree": 0}, "on_each_pair's_order": {"agree": 1, "disagree": 0}, "mean_difference": -0.045, "mean_absolute_difference_as_percent_of_the_mean_size": 25.0, "mean_absolute_difference_in_changes_between_members_as_percent_of_their_mean_size": 37.5}}}]}